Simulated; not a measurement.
{"series": "Thermal ALD on Ir(111) from Ir(acac)3", "what_changes": "the co-reactant", "about": "These values are gathered from the members' own records, and the series may have further members that aren't given here. A pair of members is compared in the methods that have both. The methods disagree on it if two put it in opposite orders, each by more than any stated margin, and it's otherwise too close to tell if one is within that margin. Signs are counted likewise. A percentage is null where the mean size is within the margin. Agreement between methods doesn't show that they're right.", "quantities": [{"quantity": "the lowest temperature at which the film grows, limited or not, in K", "methods_and_checks": ["Our own mean-field simulations of thermal ALD on one face of the film, every 25 °C from 50 to 650 °C, with rate constants from plane-wave DFT: rev-vdW-DF2's structures and vibrations, and each functional's single points. Doses are 10 Pa of the precursor for 2 s and 100 Pa of each co-reactant for 10 s. optB88-vdW is close kin to rev-vdW-DF2, and RPBE has no dispersion, which can give a molecule a false barrier to landing. The model has only the film's own surface and buries free carbon only where a quantity says so, so it can miss the decomposition that ends a real window. It assumes that by-products never return, so that an uphill cycle can run, that a dose of Si or B limits itself, and that just one layer of a compound film can react in a cycle, and mixes freely. It also assumes that H and a co-reactant's own species don't crowd the precursor's, though in DFT's layers they do. Many windows rest on that, so a note gives rev-vdW-DF2's value with shared crowding where it differs. Each cycle has its own list of steps, whose choice can change a carbon-bearing precursor's growth hundreds of times, and decide whether there is any. A full layer can jam, since a step's products need their whole size in it, which can give a false lack of growth. Growth can be very sensitive to those sizes: making one residue 7% smaller cut one cycle's a hundredfold, and giving fragments that differ only in H their own sizes, in place of one, moved some onsets by over 200 K, in several functionals alike. Growth counts as the film's where it's near its composition, the precursor doesn't go on depositing with its residues, and no one foreign solid stays favoured, with over one atom a nm² of its foreign elements on the face, through all the doses (in unlimited growth, the precursor's) of the last cycle, or of most of the last ones where they swing. One usually is after some dose, so a real film may be impure. Growth doesn't count as self-limited where a longer dose of the precursor, or of a co-reactant with Al or Zn, was found to raise the deposit steeply, to several layers. All four functionals put every checked deposition from a halide, a carbonyl or RuO4 too far uphill, by about half of its enthalpy's mean size, so a lack of growth, or etching, may be false even where they agree. This model missed our pass mark against published processes (70% of each outcome right, and temperatures within 50 K, better than guessing their median and 75% in order). So did an earlier version, whose cases guided its changes. It ran at its own doses, on flat faces, and is fitted to no case, but wasn't built blind to any. Growth counted, self-limited or not, at any temperature that the paper tried, unless one foreign solid stayed favoured. The figures are rev-vdW-DF2's. Its new cases are too few for a pass. Of 6 processes that grew the metal, it grew it in 3, but all of those are just old cases with one more dose. In 6 that grew an oxide or a nitride, it grew no metal, but nothing else either. For 7 precursors, its temperatures of decomposition were a mean 219 K from the published ones (42% of the absolute temperature; +162 K with its sign), or 120 K (23%; +40 K) if their carbon can become graphite, against 85 K for guessing their median. Many of the published ones are only upper bounds, and one is disputed. On the old cases, which are no test of the changes, it grew the metal in 19 of the 24 that did (RPBE in 4, and rev-vdW-DF2 in 2 if every adsorbate crowds every other), and wrongly in 3 of the 11 that didn't. It was off by 78 K (16%; +58 K) in 18 lowest reported temperatures of growth, against 47 K for guessing, and by 267 K (50%; +255 K) in 8 of decomposition, or 126 K (24%; +37 K) with graphite, against 86 K. Temperatures outside 50 to 650 °C count as those ends, and without graphite 9 of the 15 precursors didn't decompose below 650 °C. Most of the processes that grew the metal burn the ligands of Ru, Rh or Ir, and none confirms the model's growth from a chloride, or of a silicide or an aluminide. The model also missed our pass mark on published processes for Co, Cu, Ni, Pt, W and four nitrides, with no silicide or aluminide among them. They were listed beforehand, but the model was then changed after runs on closely related cycles, and a few weren't calculated. In rev-vdW-DF2 it grew the metal in 13 of 15 that did (7 if every adsorbate crowds every other, and 4 in RPBE), though two of those were only a Cu precursor's own decomposition. The count stayed at 13 until more of nitrogen's steps were added, which made it 14, but that came after these results had been seen, so the gain is no test. It grew the metal in just 2 of 12 more that had been set aside as poorer tests. It grew a conducting nitride in 2 of 10 that did, and only from 450 °C. Of 28 that gave an oxide, another nitride or nothing, it wrongly grew the conductor in 11 (4 with that crowding), and nothing in 14. With O₂ or O₃ as the only co-reactant, all 12 processes of Co, Cu, Ni and W really gave oxides, but it gave the metal in 7. It was off by a mean 122 K (23% of the absolute temperature; +89 K with its sign) in 11 lowest reported temperatures of growth, most of all on the nitrides, against 79 K for guessing their median. In 11 temperatures of decomposition, many only bounds and none on Cu or Ni, it was off by 264 K (51%; +264 K), or 135 K (26%; +84 K) with graphite, against 66 K. Those figures count as 650 °C the 2 that didn't grow below that, and the 7 that didn't decompose (1 with graphite)."], "members": [{"member": "(CH3)2NNH2", "note": "None up to 923 K in rev-vdW-DF2, r²SCAN+rVV10, optB88-vdW and RPBE. With shared crowding, 698 K. The cycles already deposit from 498 K in rev-vdW-DF2 (solid C), 498 K in r²SCAN+rVV10 (solid C) and 548 K in optB88-vdW (solid C), and only the favouring of that solid keeps this from counting. How much of it would form wasn't calculated. The precursor's carbon has no sink in the model's main runs, so any that stays shuts the face, and limits the growth by assumption. A lack of deposition by the precursor alone, or a window's upper end, is therefore no sign that it's stable. In the other limit, if its carbon can also become graphite with no barrier, which may be too easy, the precursor alone first goes on depositing at 225 °C in rev-vdW-DF2. Only bare C atoms and chains become graphite, so any other fragments can jam the face, and delay that by over 100 K."}, {"member": "(CH3)3CNH2", "note": "None up to 923 K in rev-vdW-DF2, r²SCAN+rVV10, optB88-vdW and RPBE. The precursor's carbon has no sink in the model's main runs, so any that stays shuts the face, and limits the growth by assumption. A lack of deposition by the precursor alone, or a window's upper end, is therefore no sign that it's stable. In the other limit, if its carbon can also become graphite with no barrier, which may be too easy, the precursor alone first goes on depositing at 225 °C in rev-vdW-DF2. Only bare C atoms and chains become graphite, so any other fragments can jam the face, and delay that by over 100 K."}, {"member": "AlH3(N(CH3)3)", "note": "None up to 923 K in rev-vdW-DF2, r²SCAN+rVV10, optB88-vdW and RPBE. The precursor's carbon has no sink in the model's main runs, so any that stays shuts the face, and limits the growth by assumption. A lack of deposition by the precursor alone, or a window's upper end, is therefore no sign that it's stable. In the other limit, if its carbon can also become graphite with no barrier, which may be too easy, the precursor alone first goes on depositing at 225 °C in rev-vdW-DF2. Only bare C atoms and chains become graphite, so any other fragments can jam the face, and delay that by over 100 K."}, {"member": "B2H6", "note": "None up to 923 K in rev-vdW-DF2, r²SCAN+rVV10, optB88-vdW and RPBE. The precursor's carbon has no sink in the model's main runs, so any that stays shuts the face, and limits the growth by assumption. A lack of deposition by the precursor alone, or a window's upper end, is therefore no sign that it's stable. In the other limit, if its carbon can also become graphite with no barrier, which may be too easy, the precursor alone first goes on depositing at 225 °C in rev-vdW-DF2. Only bare C atoms and chains become graphite, so any other fragments can jam the face, and delay that by over 100 K. Near or below the simulated amounts of B*, DFT's layers rebuild the face or react, so their saturation is unsure, and a real face may go on reacting."}, {"member": "CH3CH(CH3)OH", "note": "None up to 923 K in rev-vdW-DF2, r²SCAN+rVV10, optB88-vdW and RPBE. The precursor's carbon has no sink in the model's main runs, so any that stays shuts the face, and limits the growth by assumption. A lack of deposition by the precursor alone, or a window's upper end, is therefore no sign that it's stable. In the other limit, if its carbon can also become graphite with no barrier, which may be too easy, the precursor alone first goes on depositing at 225 °C in rev-vdW-DF2. Only bare C atoms and chains become graphite, so any other fragments can jam the face, and delay that by over 100 K."}, {"member": "CH3CH2I and then H2", "note": "None up to 923 K in rev-vdW-DF2 and RPBE. With shared crowding, 673 K. The cycles already deposit from 473 K in rev-vdW-DF2 (solid C) and 498 K in optB88-vdW (solid C), and only the favouring of that solid keeps this from counting. How much of it would form wasn't calculated. The precursor's carbon has no sink in the model's main runs, so any that stays shuts the face, and limits the growth by assumption. A lack of deposition by the precursor alone, or a window's upper end, is therefore no sign that it's stable. In the other limit, if its carbon can also become graphite with no barrier, which may be too easy, the precursor alone first goes on depositing at 225 °C in rev-vdW-DF2. Only bare C atoms and chains become graphite, so any other fragments can jam the face, and delay that by over 100 K.", "r²SCAN+rVV10": 473.0, "optB88-vdW": 848.0}, {"member": "CH3CH2OH", "note": "None up to 923 K in rev-vdW-DF2, r²SCAN+rVV10, optB88-vdW and RPBE. The precursor's carbon has no sink in the model's main runs, so any that stays shuts the face, and limits the growth by assumption. A lack of deposition by the precursor alone, or a window's upper end, is therefore no sign that it's stable. In the other limit, if its carbon can also become graphite with no barrier, which may be too easy, the precursor alone first goes on depositing at 225 °C in rev-vdW-DF2. Only bare C atoms and chains become graphite, so any other fragments can jam the face, and delay that by over 100 K."}, {"member": "CH3OH", "note": "None up to 923 K in rev-vdW-DF2, r²SCAN+rVV10, optB88-vdW and RPBE. The precursor's carbon has no sink in the model's main runs, so any that stays shuts the face, and limits the growth by assumption. A lack of deposition by the precursor alone, or a window's upper end, is therefore no sign that it's stable. In the other limit, if its carbon can also become graphite with no barrier, which may be too easy, the precursor alone first goes on depositing at 225 °C in rev-vdW-DF2. Only bare C atoms and chains become graphite, so any other fragments can jam the face, and delay that by over 100 K."}, {"member": "H2", "note": "None up to 923 K in rev-vdW-DF2 and RPBE. The cycles already deposit from 498 K in rev-vdW-DF2 (solid C) and 498 K in optB88-vdW (solid C), and only the favouring of that solid keeps this from counting. How much of it would form wasn't calculated. The precursor's carbon has no sink in the model's main runs, so any that stays shuts the face, and limits the growth by assumption. A lack of deposition by the precursor alone, or a window's upper end, is therefore no sign that it's stable. In the other limit, if its carbon can also become graphite with no barrier, which may be too easy, the precursor alone first goes on depositing at 225 °C in rev-vdW-DF2. Only bare C atoms and chains become graphite, so any other fragments can jam the face, and delay that by over 100 K.", "r²SCAN+rVV10": 523.0, "optB88-vdW": 848.0}, {"member": "H2O", "note": "None up to 923 K in RPBE. With shared crowding, 548 K. The cycles already deposit from 423 K in rev-vdW-DF2 (solid C), 448 K in r²SCAN+rVV10 (solid C) and 423 K in optB88-vdW (solid C), and only the favouring of that solid keeps this from counting. How much of it would form wasn't calculated. At 325 °C rev-vdW-DF2 favours solid C after Ir(acac)3, by 0.85 eV an atom. The model keeps such atoms on top, for another dose to remove, so a real film may be less pure, or that solid. The precursor's carbon has no sink in the model's main runs, so any that stays shuts the face, and limits the growth by assumption. A lack of deposition by the precursor alone, or a window's upper end, is therefore no sign that it's stable. In the other limit, if its carbon can also become graphite with no barrier, which may be too easy, the precursor alone first goes on depositing at 225 °C in rev-vdW-DF2. Only bare C atoms and chains become graphite, so any other fragments can jam the face, and delay that by over 100 K.", "rev-vdW-DF2": 498.0, "r²SCAN+rVV10": 498.0, "optB88-vdW": 498.0}, {"member": "H2O2", "note": "None up to 923 K in RPBE. With shared crowding, none. The cycles already deposit from 423 K in rev-vdW-DF2 (solid C), 398 K in r²SCAN+rVV10 (solid C) and 473 K in optB88-vdW (solid C), and only the favouring of that solid keeps this from counting. How much of it would form wasn't calculated. At 275 °C rev-vdW-DF2 favours solid C after Ir(acac)3, by 0.81 eV an atom; and IrO2 after H2O2, by 0.48 eV an atom. The model keeps such atoms on top, for another dose to remove, so a real film may be less pure, or that solid. The precursor's carbon has no sink in the model's main runs, so any that stays shuts the face, and limits the growth by assumption. A lack of deposition by the precursor alone, or a window's upper end, is therefore no sign that it's stable. In the other limit, if its carbon can also become graphite with no barrier, which may be too easy, the precursor alone first goes on depositing at 225 °C in rev-vdW-DF2. Only bare C atoms and chains become graphite, so any other fragments can jam the face, and delay that by over 100 K. IrO2 or IrO3 leaves as fast as its vapour pressure in the model allows at 325 to 600 and 650 °C in rev-vdW-DF2; 500 to 650 °C in r²SCAN+rVV10; 325 to 650 °C in optB88-vdW. That rate is an upper bound, and the pressure can be several powers of ten off, so any etching, onset or end of growth there is unsure. Up to 400 °C the film is etched as IrO3 in only some functionals (375 to 400 °C in rev-vdW-DF2; 400 °C in optB88-vdW; 100 to 400 °C in RPBE), so that may be their error. At 100 °C that gas's vapour pressure is about 1e-16 Pa in rev-vdW-DF2, 1e-25 Pa in r²SCAN+rVV10, 1e-17 Pa in optB88-vdW and 1e3 Pa in RPBE.", "rev-vdW-DF2": 473.0, "r²SCAN+rVV10": 448.0, "optB88-vdW": 523.0}, {"member": "HCHO", "note": "None up to 923 K in rev-vdW-DF2, r²SCAN+rVV10, optB88-vdW and RPBE. The cycles already deposit from 548 K in rev-vdW-DF2 (solid C), 548 K in r²SCAN+rVV10 (solid C) and 548 K in optB88-vdW (solid C), and only the favouring of that solid keeps this from counting. How much of it would form wasn't calculated. The precursor's carbon has no sink in the model's main runs, so any that stays shuts the face, and limits the growth by assumption. A lack of deposition by the precursor alone, or a window's upper end, is therefore no sign that it's stable. In the other limit, if its carbon can also become graphite with no barrier, which may be too easy, the precursor alone first goes on depositing at 225 °C in rev-vdW-DF2. Only bare C atoms and chains become graphite, so any other fragments can jam the face, and delay that by over 100 K."}, {"member": "HCOOH", "note": "None up to 923 K in RPBE. With shared crowding, 598 K. The cycles already deposit from 548 K in rev-vdW-DF2 (solid C), 573 K in r²SCAN+rVV10 (solid C) and 523 K in optB88-vdW (solid C), and only the favouring of that solid keeps this from counting. How much of it would form wasn't calculated. At 375 °C rev-vdW-DF2 favours solid C after Ir(acac)3, by 0.92 eV an atom. The model keeps such atoms on top, for another dose to remove, so a real film may be less pure, or that solid. The precursor's carbon has no sink in the model's main runs, so any that stays shuts the face, and limits the growth by assumption. A lack of deposition by the precursor alone, or a window's upper end, is therefore no sign that it's stable. In the other limit, if its carbon can also become graphite with no barrier, which may be too easy, the precursor alone first goes on depositing at 225 °C in rev-vdW-DF2. Only bare C atoms and chains become graphite, so any other fragments can jam the face, and delay that by over 100 K.", "rev-vdW-DF2": 623.0, "r²SCAN+rVV10": 723.0, "optB88-vdW": 598.0}, {"member": "HI and then H2", "note": "None up to 923 K in rev-vdW-DF2 and RPBE. With shared crowding, 698 K. The cycles already deposit from 498 K in rev-vdW-DF2 (solid C) and 473 K in optB88-vdW (solid C), and only the favouring of that solid keeps this from counting. How much of it would form wasn't calculated. The precursor's carbon has no sink in the model's main runs, so any that stays shuts the face, and limits the growth by assumption. A lack of deposition by the precursor alone, or a window's upper end, is therefore no sign that it's stable. In the other limit, if its carbon can also become graphite with no barrier, which may be too easy, the precursor alone first goes on depositing at 225 °C in rev-vdW-DF2. Only bare C atoms and chains become graphite, so any other fragments can jam the face, and delay that by over 100 K.", "r²SCAN+rVV10": 523.0, "optB88-vdW": 848.0}, {"member": "N2H4", "note": "None up to 923 K in RPBE. With shared crowding, 698 K. The cycles already deposit from 523 K in rev-vdW-DF2 (solid C), 523 K in r²SCAN+rVV10 (solid C) and 523 K in optB88-vdW (solid C), and only the favouring of that solid keeps this from counting. How much of it would form wasn't calculated. At 350 °C rev-vdW-DF2 favours solid C after Ir(acac)3, by 0.85 eV an atom. The model keeps such atoms on top, for another dose to remove, so a real film may be less pure, or that solid. The precursor's carbon has no sink in the model's main runs, so any that stays shuts the face, and limits the growth by assumption. A lack of deposition by the precursor alone, or a window's upper end, is therefore no sign that it's stable. In the other limit, if its carbon can also become graphite with no barrier, which may be too easy, the precursor alone first goes on depositing at 225 °C in rev-vdW-DF2. Only bare C atoms and chains become graphite, so any other fragments can jam the face, and delay that by over 100 K. At 225 °C in optB88-vdW the cycles don't settle, but swing, and their mean is given. Such swings need the model's uniform layer, and may not be real. Near or below the simulated amounts of NH*, DFT's layers rebuild the face or react, so their saturation is unsure, and a real face may go on reacting.", "rev-vdW-DF2": 573.0, "r²SCAN+rVV10": 623.0, "optB88-vdW": 598.0}, {"member": "N2O", "note": "None up to 923 K in RPBE. With shared crowding, none. The cycles already deposit from 448 K in rev-vdW-DF2 (solid C), 448 K in r²SCAN+rVV10 (solid C) and 473 K in optB88-vdW (solid C), and only the favouring of that solid keeps this from counting. How much of it would form wasn't calculated. At 300 °C rev-vdW-DF2 favours solid C after Ir(acac)3, by 0.82 eV an atom; and IrO2 after N2O, by 0.21 eV an atom. The model keeps such atoms on top, for another dose to remove, so a real film may be less pure, or that solid. The precursor's carbon has no sink in the model's main runs, so any that stays shuts the face, and limits the growth by assumption. A lack of deposition by the precursor alone, or a window's upper end, is therefore no sign that it's stable. In the other limit, if its carbon can also become graphite with no barrier, which may be too easy, the precursor alone first goes on depositing at 225 °C in rev-vdW-DF2. Only bare C atoms and chains become graphite, so any other fragments can jam the face, and delay that by over 100 K. IrO3 leaves as fast as its vapour pressure in the model allows at 325 to 400 °C in rev-vdW-DF2; 500 to 625 °C in r²SCAN+rVV10; 325 to 475 °C in optB88-vdW. That rate is an upper bound, and the pressure can be several powers of ten off, so any etching, onset or end of growth there is unsure. Up to 400 °C the film is etched as IrO3 in only some functionals (375 to 400 °C in rev-vdW-DF2; 400 °C in optB88-vdW; 350 to 400 °C in RPBE), so that may be their error. At 350 °C that gas's vapour pressure is about 1e-5 Pa in rev-vdW-DF2, 1e-10 Pa in r²SCAN+rVV10, 1e-6 Pa in optB88-vdW and 1e6 Pa in RPBE.", "rev-vdW-DF2": 523.0, "r²SCAN+rVV10": 573.0, "optB88-vdW": 523.0}, {"member": "NH3", "note": "None up to 923 K in RPBE. With shared crowding, 698 K. The cycles already deposit from 548 K in rev-vdW-DF2 (solid C), 573 K in r²SCAN+rVV10 (solid C) and 548 K in optB88-vdW (solid C), and only the favouring of that solid keeps this from counting. How much of it would form wasn't calculated. At 375 °C rev-vdW-DF2 favours solid C after Ir(acac)3, by 0.80 eV an atom. The model keeps such atoms on top, for another dose to remove, so a real film may be less pure, or that solid. The precursor's carbon has no sink in the model's main runs, so any that stays shuts the face, and limits the growth by assumption. A lack of deposition by the precursor alone, or a window's upper end, is therefore no sign that it's stable. In the other limit, if its carbon can also become graphite with no barrier, which may be too easy, the precursor alone first goes on depositing at 225 °C in rev-vdW-DF2. Only bare C atoms and chains become graphite, so any other fragments can jam the face, and delay that by over 100 K. At 275 °C in optB88-vdW the cycles don't settle, but swing, and their mean is given. Such swings need the model's uniform layer, and may not be real.", "rev-vdW-DF2": 598.0, "r²SCAN+rVV10": 623.0, "optB88-vdW": 598.0}, {"member": "NH3 and then H2", "note": "None up to 923 K in RPBE. With shared crowding, 623 K. The cycles already deposit from 498 K in rev-vdW-DF2 (solid C) and 473 K in optB88-vdW (solid C), and only the favouring of that solid keeps this from counting. How much of it would form wasn't calculated. At 350 °C rev-vdW-DF2 favours solid C after Ir(acac)3, by 0.91 eV an atom. The model keeps such atoms on top, for another dose to remove, so a real film may be less pure, or that solid. The precursor's carbon has no sink in the model's main runs, so any that stays shuts the face, and limits the growth by assumption. A lack of deposition by the precursor alone, or a window's upper end, is therefore no sign that it's stable. In the other limit, if its carbon can also become graphite with no barrier, which may be too easy, the precursor alone first goes on depositing at 225 °C in rev-vdW-DF2. Only bare C atoms and chains become graphite, so any other fragments can jam the face, and delay that by over 100 K.", "rev-vdW-DF2": 573.0, "r²SCAN+rVV10": 498.0, "optB88-vdW": 598.0}, {"member": "O2", "note": "None up to 923 K in RPBE. With shared crowding, none. The cycles already deposit from 423 K in rev-vdW-DF2 (solid C), 423 K in r²SCAN+rVV10 (solid C) and 473 K in optB88-vdW (solid C), and only the favouring of that solid keeps this from counting. How much of it would form wasn't calculated. At 275 °C rev-vdW-DF2 favours solid C after Ir(acac)3, by 0.81 eV an atom; and IrO2 after O2, by 0.44 eV an atom. The model keeps such atoms on top, for another dose to remove, so a real film may be less pure, or that solid. The precursor's carbon has no sink in the model's main runs, so any that stays shuts the face, and limits the growth by assumption. A lack of deposition by the precursor alone, or a window's upper end, is therefore no sign that it's stable. In the other limit, if its carbon can also become graphite with no barrier, which may be too easy, the precursor alone first goes on depositing at 225 °C in rev-vdW-DF2. Only bare C atoms and chains become graphite, so any other fragments can jam the face, and delay that by over 100 K. IrO2 or IrO3 leaves as fast as its vapour pressure in the model allows at 325 to 650 °C in rev-vdW-DF2; 500 to 650 °C in r²SCAN+rVV10; 325 to 650 °C in optB88-vdW. That rate is an upper bound, and the pressure can be several powers of ten off, so any etching, onset or end of growth there is unsure. Up to 400 °C the film is etched as IrO3 in only some functionals (375 to 400 °C in rev-vdW-DF2; 400 °C in optB88-vdW; 50 to 400 °C in RPBE), so that may be their error. At 50 °C that gas's vapour pressure is about 1e-21 Pa in rev-vdW-DF2, 1e-30 Pa in r²SCAN+rVV10, 1e-22 Pa in optB88-vdW and 1e2 Pa in RPBE.", "rev-vdW-DF2": 473.0, "r²SCAN+rVV10": 523.0, "optB88-vdW": 523.0}, {"member": "O2 and then CH3OH", "note": "None up to 923 K in optB88-vdW and RPBE. With shared crowding, 598 K. At 275 °C rev-vdW-DF2 favours solid C after Ir(acac)3, by 0.75 eV an atom; and IrO2 after O2, by 0.44 eV an atom; and C after CH3OH, by 0.67 eV an atom. The model keeps such atoms on top, for another dose to remove, so a real film may be less pure, or that solid. The precursor's carbon has no sink in the model's main runs, so any that stays shuts the face, and limits the growth by assumption. A lack of deposition by the precursor alone, or a window's upper end, is therefore no sign that it's stable. In the other limit, if its carbon can also become graphite with no barrier, which may be too easy, the precursor alone first goes on depositing at 225 °C in rev-vdW-DF2. Only bare C atoms and chains become graphite, so any other fragments can jam the face, and delay that by over 100 K. IrO2 or IrO3 leaves as fast as its vapour pressure in the model allows at 325 to 650 °C in rev-vdW-DF2; 500 to 650 °C in r²SCAN+rVV10; 325 to 650 °C in optB88-vdW. That rate is an upper bound, and the pressure can be several powers of ten off, so any etching, onset or end of growth there is unsure. Up to 400 °C the film is etched as IrO3 in only some functionals (350 to 400 °C in rev-vdW-DF2; 375 to 400 °C in optB88-vdW; 50 to 400 °C in RPBE), so that may be their error. At 50 °C that gas's vapour pressure is about 1e-21 Pa in rev-vdW-DF2, 1e-30 Pa in r²SCAN+rVV10, 1e-22 Pa in optB88-vdW and 1e2 Pa in RPBE.", "rev-vdW-DF2": 523.0, "r²SCAN+rVV10": 548.0}, {"member": "O2 and then H2", "note": "None up to 923 K in RPBE. With shared crowding, 498 K. At 250 °C rev-vdW-DF2 favours solid C after Ir(acac)3, by 0.86 eV an atom; and IrO2 after O2, by 0.46 eV an atom. The model keeps such atoms on top, for another dose to remove, so a real film may be less pure, or that solid. The precursor's carbon has no sink in the model's main runs, so any that stays shuts the face, and limits the growth by assumption. A lack of deposition by the precursor alone, or a window's upper end, is therefore no sign that it's stable. In the other limit, if its carbon can also become graphite with no barrier, which may be too easy, the precursor alone first goes on depositing at 225 °C in rev-vdW-DF2. Only bare C atoms and chains become graphite, so any other fragments can jam the face, and delay that by over 100 K. IrO2 or IrO3 leaves as fast as its vapour pressure in the model allows at 325 to 650 °C in rev-vdW-DF2; 500 to 650 °C in r²SCAN+rVV10; 325 to 650 °C in optB88-vdW. That rate is an upper bound, and the pressure can be several powers of ten off, so any etching, onset or end of growth there is unsure. Up to 400 °C the film is etched as IrO3 in only some functionals (375 to 400 °C in rev-vdW-DF2; 400 °C in optB88-vdW; 50 to 400 °C in RPBE), so that may be their error. At 50 °C that gas's vapour pressure is about 1e-21 Pa in rev-vdW-DF2, 1e-30 Pa in r²SCAN+rVV10, 1e-22 Pa in optB88-vdW and 1e2 Pa in RPBE.", "rev-vdW-DF2": 423.0, "r²SCAN+rVV10": 398.0, "optB88-vdW": 448.0}, {"member": "O2 and then NH3", "note": "None up to 923 K in RPBE. With shared crowding, none. The cycles already deposit from 423 K in rev-vdW-DF2 (solid C), 398 K in r²SCAN+rVV10 (solid C) and 448 K in optB88-vdW (solid C), and only the favouring of that solid keeps this from counting. How much of it would form wasn't calculated. At 250 °C rev-vdW-DF2 favours solid C after Ir(acac)3, by 0.85 eV an atom; and IrO2 after O2, by 0.46 eV an atom. The model keeps such atoms on top, for another dose to remove, so a real film may be less pure, or that solid. The precursor's carbon has no sink in the model's main runs, so any that stays shuts the face, and limits the growth by assumption. A lack of deposition by the precursor alone, or a window's upper end, is therefore no sign that it's stable. In the other limit, if its carbon can also become graphite with no barrier, which may be too easy, the precursor alone first goes on depositing at 225 °C in rev-vdW-DF2. Only bare C atoms and chains become graphite, so any other fragments can jam the face, and delay that by over 100 K. IrO2 or IrO3 leaves as fast as its vapour pressure in the model allows at 325 to 650 °C in rev-vdW-DF2; 500 to 650 °C in r²SCAN+rVV10; 325 to 650 °C in optB88-vdW. That rate is an upper bound, and the pressure can be several powers of ten off, so any etching, onset or end of growth there is unsure. Up to 400 °C the film is etched as IrO3 in only some functionals (375 to 400 °C in rev-vdW-DF2; 400 °C in optB88-vdW; 50 to 400 °C in RPBE), so that may be their error. At 50 °C that gas's vapour pressure is about 1e-21 Pa in rev-vdW-DF2, 1e-30 Pa in r²SCAN+rVV10, 1e-22 Pa in optB88-vdW and 1e2 Pa in RPBE.", "rev-vdW-DF2": 448.0, "r²SCAN+rVV10": 473.0, "optB88-vdW": 498.0}, {"member": "O3", "note": "None up to 923 K in RPBE. With shared crowding, none. The cycles already deposit from 423 K in rev-vdW-DF2 (solid IrO2) and 398 K in r²SCAN+rVV10 (solid IrO2), and only the favouring of that solid keeps this from counting. How much of it would form wasn't calculated. At 275 °C rev-vdW-DF2 favours solid C after Ir(acac)3, by 0.81 eV an atom; and IrO2 after O3, by 1.02 eV an atom. The model keeps such atoms on top, for another dose to remove, so a real film may be less pure, or that solid. The precursor's carbon has no sink in the model's main runs, so any that stays shuts the face, and limits the growth by assumption. A lack of deposition by the precursor alone, or a window's upper end, is therefore no sign that it's stable. In the other limit, if its carbon can also become graphite with no barrier, which may be too easy, the precursor alone first goes on depositing at 225 °C in rev-vdW-DF2. Only bare C atoms and chains become graphite, so any other fragments can jam the face, and delay that by over 100 K. IrO2 or IrO3 leaves as fast as its vapour pressure in the model allows at 325 to 350 and 425 to 650 °C in rev-vdW-DF2; 500 to 650 °C in r²SCAN+rVV10; 325 to 650 °C in optB88-vdW. That rate is an upper bound, and the pressure can be several powers of ten off, so any etching, onset or end of growth there is unsure. Up to 400 °C the film is etched as IrO3 in only some functionals (400 °C in rev-vdW-DF2; 400 °C in optB88-vdW; 50 to 400 °C in RPBE), so that may be their error. At 50 °C that gas's vapour pressure is about 1e-21 Pa in rev-vdW-DF2, 1e-30 Pa in r²SCAN+rVV10, 1e-22 Pa in optB88-vdW and 1e2 Pa in RPBE. Near or below the simulated amounts of O*, DFT's layers rebuild the face or react, so their saturation is unsure, and a real face may go on reacting.", "rev-vdW-DF2": 448.0, "r²SCAN+rVV10": 498.0, "optB88-vdW": 473.0}, {"member": "O3 and then H2", "note": "None up to 923 K in RPBE. With shared crowding, 498 K. At 250 °C rev-vdW-DF2 favours solid C after Ir(acac)3, by 0.86 eV an atom; and IrO2 after O3, by 1.05 eV an atom. The model keeps such atoms on top, for another dose to remove, so a real film may be less pure, or that solid. The precursor's carbon has no sink in the model's main runs, so any that stays shuts the face, and limits the growth by assumption. A lack of deposition by the precursor alone, or a window's upper end, is therefore no sign that it's stable. In the other limit, if its carbon can also become graphite with no barrier, which may be too easy, the precursor alone first goes on depositing at 225 °C in rev-vdW-DF2. Only bare C atoms and chains become graphite, so any other fragments can jam the face, and delay that by over 100 K. IrO2 or IrO3 leaves as fast as its vapour pressure in the model allows at 325 to 350 and 425 to 650 °C in rev-vdW-DF2; 500 to 650 °C in r²SCAN+rVV10; 325 to 650 °C in optB88-vdW. That rate is an upper bound, and the pressure can be several powers of ten off, so any etching, onset or end of growth there is unsure. Up to 400 °C the film is etched as IrO3 in only some functionals (400 °C in rev-vdW-DF2; 400 °C in optB88-vdW; 50 to 400 °C in RPBE), so that may be their error. At 50 °C that gas's vapour pressure is about 1e-21 Pa in rev-vdW-DF2, 1e-30 Pa in r²SCAN+rVV10, 1e-22 Pa in optB88-vdW and 1e2 Pa in RPBE.", "rev-vdW-DF2": 423.0, "r²SCAN+rVV10": 398.0, "optB88-vdW": 448.0}, {"member": "Si2H6", "note": "None up to 923 K in rev-vdW-DF2, r²SCAN+rVV10, optB88-vdW and RPBE. The precursor's carbon has no sink in the model's main runs, so any that stays shuts the face, and limits the growth by assumption. A lack of deposition by the precursor alone, or a window's upper end, is therefore no sign that it's stable. In the other limit, if its carbon can also become graphite with no barrier, which may be too easy, the precursor alone first goes on depositing at 225 °C in rev-vdW-DF2. Only bare C atoms and chains become graphite, so any other fragments can jam the face, and delay that by over 100 K."}, {"member": "SiH(CH3)3", "note": "None up to 923 K in rev-vdW-DF2, r²SCAN+rVV10, optB88-vdW and RPBE. The precursor's carbon has no sink in the model's main runs, so any that stays shuts the face, and limits the growth by assumption. A lack of deposition by the precursor alone, or a window's upper end, is therefore no sign that it's stable. In the other limit, if its carbon can also become graphite with no barrier, which may be too easy, the precursor alone first goes on depositing at 225 °C in rev-vdW-DF2. Only bare C atoms and chains become graphite, so any other fragments can jam the face, and delay that by over 100 K."}, {"member": "SiH4", "note": "None up to 923 K in rev-vdW-DF2, r²SCAN+rVV10, optB88-vdW and RPBE. The precursor's carbon has no sink in the model's main runs, so any that stays shuts the face, and limits the growth by assumption. A lack of deposition by the precursor alone, or a window's upper end, is therefore no sign that it's stable. In the other limit, if its carbon can also become graphite with no barrier, which may be too easy, the precursor alone first goes on depositing at 225 °C in rev-vdW-DF2. Only bare C atoms and chains become graphite, so any other fragments can jam the face, and delay that by over 100 K."}, {"member": "Zn(C2H5)2", "note": "None up to 923 K in rev-vdW-DF2, r²SCAN+rVV10, optB88-vdW and RPBE. The precursor's carbon has no sink in the model's main runs, so any that stays shuts the face, and limits the growth by assumption. A lack of deposition by the precursor alone, or a window's upper end, is therefore no sign that it's stable. In the other limit, if its carbon can also become graphite with no barrier, which may be too easy, the precursor alone first goes on depositing at 225 °C in rev-vdW-DF2. Only bare C atoms and chains become graphite, so any other fragments can jam the face, and delay that by over 100 K. Zn leaves as fast as its vapour pressure in the model allows at 200 to 650 °C in r²SCAN+rVV10. That rate is an upper bound, and the pressure can be several powers of ten off, so any etching, onset or end of growth there is unsure."}, {"member": "chd", "note": "None up to 923 K in rev-vdW-DF2, r²SCAN+rVV10, optB88-vdW and RPBE. The precursor's carbon has no sink in the model's main runs, so any that stays shuts the face, and limits the growth by assumption. A lack of deposition by the precursor alone, or a window's upper end, is therefore no sign that it's stable. In the other limit, if its carbon can also become graphite with no barrier, which may be too easy, the precursor alone first goes on depositing at 225 °C in rev-vdW-DF2. Only bare C atoms and chains become graphite, so any other fragments can jam the face, and delay that by over 100 K."}], "agreement": {"margin": 25.0, "all methods": {"on_each_member's_sign": {"agree": 16, "disagree": 0}, "on_each_pair's_order": {"agree": 54, "disagree": 16, "too_close_to_tell": 47}}, "optB88-vdW against r²SCAN+rVV10": {"on_each_member's_sign": {"agree": 15, "disagree": 0}, "on_each_pair's_order": {"agree": 48, "disagree": 15, "too_close_to_tell": 42}, "mean_difference": 71.7, "mean_absolute_difference_as_percent_of_the_mean_size": 20.2, "mean_absolute_difference_in_changes_between_members_as_percent_of_their_mean_size": 164.9}, "rev-vdW-DF2 against r²SCAN+rVV10": {"on_each_member's_sign": {"agree": 13, "disagree": 0}, "on_each_pair's_order": {"agree": 49, "disagree": 2, "too_close_to_tell": 27}, "mean_difference": -17.3, "mean_absolute_difference_as_percent_of_the_mean_size": 7.7, "mean_absolute_difference_in_changes_between_members_as_percent_of_their_mean_size": 48.8}}}, {"quantity": "the width of the film's window of self-limited growth up to 400 °C, in K (25 for each temperature in it)", "methods_and_checks": ["Our own mean-field simulations of thermal ALD on one face of the film, every 25 °C from 50 to 650 °C, with rate constants from plane-wave DFT: rev-vdW-DF2's structures and vibrations, and each functional's single points. Doses are 10 Pa of the precursor for 2 s and 100 Pa of each co-reactant for 10 s. optB88-vdW is close kin to rev-vdW-DF2, and RPBE has no dispersion, which can give a molecule a false barrier to landing. The model has only the film's own surface and buries free carbon only where a quantity says so, so it can miss the decomposition that ends a real window. It assumes that by-products never return, so that an uphill cycle can run, that a dose of Si or B limits itself, and that just one layer of a compound film can react in a cycle, and mixes freely. It also assumes that H and a co-reactant's own species don't crowd the precursor's, though in DFT's layers they do. Many windows rest on that, so a note gives rev-vdW-DF2's value with shared crowding where it differs. Each cycle has its own list of steps, whose choice can change a carbon-bearing precursor's growth hundreds of times, and decide whether there is any. A full layer can jam, since a step's products need their whole size in it, which can give a false lack of growth. Growth can be very sensitive to those sizes: making one residue 7% smaller cut one cycle's a hundredfold, and giving fragments that differ only in H their own sizes, in place of one, moved some onsets by over 200 K, in several functionals alike. Growth counts as the film's where it's near its composition, the precursor doesn't go on depositing with its residues, and no one foreign solid stays favoured, with over one atom a nm² of its foreign elements on the face, through all the doses (in unlimited growth, the precursor's) of the last cycle, or of most of the last ones where they swing. One usually is after some dose, so a real film may be impure. Growth doesn't count as self-limited where a longer dose of the precursor, or of a co-reactant with Al or Zn, was found to raise the deposit steeply, to several layers. All four functionals put every checked deposition from a halide, a carbonyl or RuO4 too far uphill, by about half of its enthalpy's mean size, so a lack of growth, or etching, may be false even where they agree. This model missed our pass mark against published processes (70% of each outcome right, and temperatures within 50 K, better than guessing their median and 75% in order). So did an earlier version, whose cases guided its changes. It ran at its own doses, on flat faces, and is fitted to no case, but wasn't built blind to any. Growth counted, self-limited or not, at any temperature that the paper tried, unless one foreign solid stayed favoured. The figures are rev-vdW-DF2's. Its new cases are too few for a pass. Of 6 processes that grew the metal, it grew it in 3, but all of those are just old cases with one more dose. In 6 that grew an oxide or a nitride, it grew no metal, but nothing else either. For 7 precursors, its temperatures of decomposition were a mean 219 K from the published ones (42% of the absolute temperature; +162 K with its sign), or 120 K (23%; +40 K) if their carbon can become graphite, against 85 K for guessing their median. Many of the published ones are only upper bounds, and one is disputed. On the old cases, which are no test of the changes, it grew the metal in 19 of the 24 that did (RPBE in 4, and rev-vdW-DF2 in 2 if every adsorbate crowds every other), and wrongly in 3 of the 11 that didn't. It was off by 78 K (16%; +58 K) in 18 lowest reported temperatures of growth, against 47 K for guessing, and by 267 K (50%; +255 K) in 8 of decomposition, or 126 K (24%; +37 K) with graphite, against 86 K. Temperatures outside 50 to 650 °C count as those ends, and without graphite 9 of the 15 precursors didn't decompose below 650 °C. Most of the processes that grew the metal burn the ligands of Ru, Rh or Ir, and none confirms the model's growth from a chloride, or of a silicide or an aluminide. The model also missed our pass mark on published processes for Co, Cu, Ni, Pt, W and four nitrides, with no silicide or aluminide among them. They were listed beforehand, but the model was then changed after runs on closely related cycles, and a few weren't calculated. In rev-vdW-DF2 it grew the metal in 13 of 15 that did (7 if every adsorbate crowds every other, and 4 in RPBE), though two of those were only a Cu precursor's own decomposition. The count stayed at 13 until more of nitrogen's steps were added, which made it 14, but that came after these results had been seen, so the gain is no test. It grew the metal in just 2 of 12 more that had been set aside as poorer tests. It grew a conducting nitride in 2 of 10 that did, and only from 450 °C. Of 28 that gave an oxide, another nitride or nothing, it wrongly grew the conductor in 11 (4 with that crowding), and nothing in 14. With O₂ or O₃ as the only co-reactant, all 12 processes of Co, Cu, Ni and W really gave oxides, but it gave the metal in 7. It was off by a mean 122 K (23% of the absolute temperature; +89 K with its sign) in 11 lowest reported temperatures of growth, most of all on the nitrides, against 79 K for guessing their median. In 11 temperatures of decomposition, many only bounds and none on Cu or Ni, it was off by 264 K (51%; +264 K), or 135 K (26%; +84 K) with graphite, against 66 K. Those figures count as 650 °C the 2 that didn't grow below that, and the 7 that didn't decompose (1 with graphite)."], "members": [{"member": "(CH3)2NNH2", "note": "The precursor's carbon has no sink in the model's main runs, so any that stays shuts the face, and limits the growth by assumption. A lack of deposition by the precursor alone, or a window's upper end, is therefore no sign that it's stable. In the other limit, if its carbon can also become graphite with no barrier, which may be too easy, the precursor alone first goes on depositing at 225 °C in rev-vdW-DF2. Only bare C atoms and chains become graphite, so any other fragments can jam the face, and delay that by over 100 K.", "rev-vdW-DF2": 0.0, "r²SCAN+rVV10": 0.0, "optB88-vdW": 0.0, "RPBE": 0.0}, {"member": "(CH3)3CNH2", "note": "The precursor's carbon has no sink in the model's main runs, so any that stays shuts the face, and limits the growth by assumption. A lack of deposition by the precursor alone, or a window's upper end, is therefore no sign that it's stable. In the other limit, if its carbon can also become graphite with no barrier, which may be too easy, the precursor alone first goes on depositing at 225 °C in rev-vdW-DF2. Only bare C atoms and chains become graphite, so any other fragments can jam the face, and delay that by over 100 K.", "rev-vdW-DF2": 0.0, "r²SCAN+rVV10": 0.0, "optB88-vdW": 0.0, "RPBE": 0.0}, {"member": "AlH3(N(CH3)3)", "note": "The precursor's carbon has no sink in the model's main runs, so any that stays shuts the face, and limits the growth by assumption. A lack of deposition by the precursor alone, or a window's upper end, is therefore no sign that it's stable. In the other limit, if its carbon can also become graphite with no barrier, which may be too easy, the precursor alone first goes on depositing at 225 °C in rev-vdW-DF2. Only bare C atoms and chains become graphite, so any other fragments can jam the face, and delay that by over 100 K.", "rev-vdW-DF2": 0.0, "r²SCAN+rVV10": 0.0, "optB88-vdW": 0.0, "RPBE": 0.0}, {"member": "B2H6", "note": "The precursor's carbon has no sink in the model's main runs, so any that stays shuts the face, and limits the growth by assumption. A lack of deposition by the precursor alone, or a window's upper end, is therefore no sign that it's stable. In the other limit, if its carbon can also become graphite with no barrier, which may be too easy, the precursor alone first goes on depositing at 225 °C in rev-vdW-DF2. Only bare C atoms and chains become graphite, so any other fragments can jam the face, and delay that by over 100 K. Near or below the simulated amounts of B*, DFT's layers rebuild the face or react, so their saturation is unsure, and a real face may go on reacting.", "rev-vdW-DF2": 0.0, "r²SCAN+rVV10": 0.0, "optB88-vdW": 0.0, "RPBE": 0.0}, {"member": "CH3CH(CH3)OH", "note": "The precursor's carbon has no sink in the model's main runs, so any that stays shuts the face, and limits the growth by assumption. A lack of deposition by the precursor alone, or a window's upper end, is therefore no sign that it's stable. In the other limit, if its carbon can also become graphite with no barrier, which may be too easy, the precursor alone first goes on depositing at 225 °C in rev-vdW-DF2. Only bare C atoms and chains become graphite, so any other fragments can jam the face, and delay that by over 100 K.", "rev-vdW-DF2": 0.0, "r²SCAN+rVV10": 0.0, "optB88-vdW": 0.0, "RPBE": 0.0}, {"member": "CH3CH2I and then H2", "note": "With shared crowding, 25 K. The precursor's carbon has no sink in the model's main runs, so any that stays shuts the face, and limits the growth by assumption. A lack of deposition by the precursor alone, or a window's upper end, is therefore no sign that it's stable. In the other limit, if its carbon can also become graphite with no barrier, which may be too easy, the precursor alone first goes on depositing at 225 °C in rev-vdW-DF2. Only bare C atoms and chains become graphite, so any other fragments can jam the face, and delay that by over 100 K.", "rev-vdW-DF2": 0.0, "r²SCAN+rVV10": 225.0, "optB88-vdW": 0.0, "RPBE": 0.0}, {"member": "CH3CH2OH", "note": "The precursor's carbon has no sink in the model's main runs, so any that stays shuts the face, and limits the growth by assumption. A lack of deposition by the precursor alone, or a window's upper end, is therefore no sign that it's stable. In the other limit, if its carbon can also become graphite with no barrier, which may be too easy, the precursor alone first goes on depositing at 225 °C in rev-vdW-DF2. Only bare C atoms and chains become graphite, so any other fragments can jam the face, and delay that by over 100 K.", "rev-vdW-DF2": 0.0, "r²SCAN+rVV10": 0.0, "optB88-vdW": 0.0, "RPBE": 0.0}, {"member": "CH3OH", "note": "The precursor's carbon has no sink in the model's main runs, so any that stays shuts the face, and limits the growth by assumption. A lack of deposition by the precursor alone, or a window's upper end, is therefore no sign that it's stable. In the other limit, if its carbon can also become graphite with no barrier, which may be too easy, the precursor alone first goes on depositing at 225 °C in rev-vdW-DF2. Only bare C atoms and chains become graphite, so any other fragments can jam the face, and delay that by over 100 K.", "rev-vdW-DF2": 0.0, "r²SCAN+rVV10": 0.0, "optB88-vdW": 0.0, "RPBE": 0.0}, {"member": "H2", "note": "The precursor's carbon has no sink in the model's main runs, so any that stays shuts the face, and limits the growth by assumption. A lack of deposition by the precursor alone, or a window's upper end, is therefore no sign that it's stable. In the other limit, if its carbon can also become graphite with no barrier, which may be too easy, the precursor alone first goes on depositing at 225 °C in rev-vdW-DF2. Only bare C atoms and chains become graphite, so any other fragments can jam the face, and delay that by over 100 K.", "rev-vdW-DF2": 0.0, "r²SCAN+rVV10": 175.0, "optB88-vdW": 0.0, "RPBE": 0.0}, {"member": "H2O", "note": "With shared crowding, 150 K. The precursor's own deposition leaves 25 K of rev-vdW-DF2's window if its carbon can also become graphite with no barrier. At 325 °C rev-vdW-DF2 favours solid C after Ir(acac)3, by 0.85 eV an atom. The model keeps such atoms on top, for another dose to remove, so a real film may be less pure, or that solid. The precursor's carbon has no sink in the model's main runs, so any that stays shuts the face, and limits the growth by assumption. A lack of deposition by the precursor alone, or a window's upper end, is therefore no sign that it's stable. In the other limit, if its carbon can also become graphite with no barrier, which may be too easy, the precursor alone first goes on depositing at 225 °C in rev-vdW-DF2. Only bare C atoms and chains become graphite, so any other fragments can jam the face, and delay that by over 100 K.", "rev-vdW-DF2": 200.0, "r²SCAN+rVV10": 200.0, "optB88-vdW": 200.0, "RPBE": 0.0}, {"member": "H2O2", "note": "With shared crowding, 0 K. The precursor's own deposition leaves 50 K of rev-vdW-DF2's window if its carbon can also become graphite with no barrier. At 275 °C rev-vdW-DF2 favours solid C after Ir(acac)3, by 0.81 eV an atom; and IrO2 after H2O2, by 0.48 eV an atom. The model keeps such atoms on top, for another dose to remove, so a real film may be less pure, or that solid. The precursor's carbon has no sink in the model's main runs, so any that stays shuts the face, and limits the growth by assumption. A lack of deposition by the precursor alone, or a window's upper end, is therefore no sign that it's stable. In the other limit, if its carbon can also become graphite with no barrier, which may be too easy, the precursor alone first goes on depositing at 225 °C in rev-vdW-DF2. Only bare C atoms and chains become graphite, so any other fragments can jam the face, and delay that by over 100 K. IrO2 or IrO3 leaves as fast as its vapour pressure in the model allows at 325 to 600 and 650 °C in rev-vdW-DF2; 500 to 650 °C in r²SCAN+rVV10; 325 to 650 °C in optB88-vdW. That rate is an upper bound, and the pressure can be several powers of ten off, so any etching, onset or end of growth there is unsure. Up to 400 °C the film is etched as IrO3 in only some functionals (375 to 400 °C in rev-vdW-DF2; 400 °C in optB88-vdW; 100 to 400 °C in RPBE), so that may be their error. At 100 °C that gas's vapour pressure is about 1e-16 Pa in rev-vdW-DF2, 1e-25 Pa in r²SCAN+rVV10, 1e-17 Pa in optB88-vdW and 1e3 Pa in RPBE.", "rev-vdW-DF2": 150.0, "r²SCAN+rVV10": 250.0, "optB88-vdW": 125.0, "RPBE": 0.0}, {"member": "HCHO", "note": "The precursor's carbon has no sink in the model's main runs, so any that stays shuts the face, and limits the growth by assumption. A lack of deposition by the precursor alone, or a window's upper end, is therefore no sign that it's stable. In the other limit, if its carbon can also become graphite with no barrier, which may be too easy, the precursor alone first goes on depositing at 225 °C in rev-vdW-DF2. Only bare C atoms and chains become graphite, so any other fragments can jam the face, and delay that by over 100 K.", "rev-vdW-DF2": 0.0, "r²SCAN+rVV10": 0.0, "optB88-vdW": 0.0, "RPBE": 0.0}, {"member": "HCOOH", "note": "With shared crowding, 100 K. The precursor's own deposition leaves 0 K of rev-vdW-DF2's window if its carbon can also become graphite with no barrier. At 375 °C rev-vdW-DF2 favours solid C after Ir(acac)3, by 0.92 eV an atom. The model keeps such atoms on top, for another dose to remove, so a real film may be less pure, or that solid. The precursor's carbon has no sink in the model's main runs, so any that stays shuts the face, and limits the growth by assumption. A lack of deposition by the precursor alone, or a window's upper end, is therefore no sign that it's stable. In the other limit, if its carbon can also become graphite with no barrier, which may be too easy, the precursor alone first goes on depositing at 225 °C in rev-vdW-DF2. Only bare C atoms and chains become graphite, so any other fragments can jam the face, and delay that by over 100 K.", "rev-vdW-DF2": 75.0, "r²SCAN+rVV10": 0.0, "optB88-vdW": 100.0, "RPBE": 0.0}, {"member": "HI and then H2", "note": "The precursor's carbon has no sink in the model's main runs, so any that stays shuts the face, and limits the growth by assumption. A lack of deposition by the precursor alone, or a window's upper end, is therefore no sign that it's stable. In the other limit, if its carbon can also become graphite with no barrier, which may be too easy, the precursor alone first goes on depositing at 225 °C in rev-vdW-DF2. Only bare C atoms and chains become graphite, so any other fragments can jam the face, and delay that by over 100 K.", "rev-vdW-DF2": 0.0, "r²SCAN+rVV10": 175.0, "optB88-vdW": 0.0, "RPBE": 0.0}, {"member": "N2H4", "note": "With shared crowding, 0 K. The precursor's own deposition leaves 0 K of rev-vdW-DF2's window if its carbon can also become graphite with no barrier. At 350 °C rev-vdW-DF2 favours solid C after Ir(acac)3, by 0.85 eV an atom. The model keeps such atoms on top, for another dose to remove, so a real film may be less pure, or that solid. The precursor's carbon has no sink in the model's main runs, so any that stays shuts the face, and limits the growth by assumption. A lack of deposition by the precursor alone, or a window's upper end, is therefore no sign that it's stable. In the other limit, if its carbon can also become graphite with no barrier, which may be too easy, the precursor alone first goes on depositing at 225 °C in rev-vdW-DF2. Only bare C atoms and chains become graphite, so any other fragments can jam the face, and delay that by over 100 K. At 225 °C in optB88-vdW the cycles don't settle, but swing, and their mean is given. Such swings need the model's uniform layer, and may not be real. Near or below the simulated amounts of NH*, DFT's layers rebuild the face or react, so their saturation is unsure, and a real face may go on reacting.", "rev-vdW-DF2": 125.0, "r²SCAN+rVV10": 75.0, "optB88-vdW": 100.0, "RPBE": 0.0}, {"member": "N2O", "note": "With shared crowding, 0 K. The precursor's own deposition leaves 0 K of rev-vdW-DF2's window if its carbon can also become graphite with no barrier. At 300 °C rev-vdW-DF2 favours solid C after Ir(acac)3, by 0.82 eV an atom; and IrO2 after N2O, by 0.21 eV an atom. The model keeps such atoms on top, for another dose to remove, so a real film may be less pure, or that solid. The precursor's carbon has no sink in the model's main runs, so any that stays shuts the face, and limits the growth by assumption. A lack of deposition by the precursor alone, or a window's upper end, is therefore no sign that it's stable. In the other limit, if its carbon can also become graphite with no barrier, which may be too easy, the precursor alone first goes on depositing at 225 °C in rev-vdW-DF2. Only bare C atoms and chains become graphite, so any other fragments can jam the face, and delay that by over 100 K. IrO3 leaves as fast as its vapour pressure in the model allows at 325 to 400 °C in rev-vdW-DF2; 500 to 625 °C in r²SCAN+rVV10; 325 to 475 °C in optB88-vdW. That rate is an upper bound, and the pressure can be several powers of ten off, so any etching, onset or end of growth there is unsure. Up to 400 °C the film is etched as IrO3 in only some functionals (375 to 400 °C in rev-vdW-DF2; 400 °C in optB88-vdW; 350 to 400 °C in RPBE), so that may be their error. At 350 °C that gas's vapour pressure is about 1e-5 Pa in rev-vdW-DF2, 1e-10 Pa in r²SCAN+rVV10, 1e-6 Pa in optB88-vdW and 1e6 Pa in RPBE.", "rev-vdW-DF2": 125.0, "r²SCAN+rVV10": 125.0, "optB88-vdW": 150.0, "RPBE": 0.0}, {"member": "NH3", "note": "With shared crowding, 0 K. The precursor's own deposition leaves 0 K of rev-vdW-DF2's window if its carbon can also become graphite with no barrier. At 375 °C rev-vdW-DF2 favours solid C after Ir(acac)3, by 0.80 eV an atom. The model keeps such atoms on top, for another dose to remove, so a real film may be less pure, or that solid. The precursor's carbon has no sink in the model's main runs, so any that stays shuts the face, and limits the growth by assumption. A lack of deposition by the precursor alone, or a window's upper end, is therefore no sign that it's stable. In the other limit, if its carbon can also become graphite with no barrier, which may be too easy, the precursor alone first goes on depositing at 225 °C in rev-vdW-DF2. Only bare C atoms and chains become graphite, so any other fragments can jam the face, and delay that by over 100 K. At 275 °C in optB88-vdW the cycles don't settle, but swing, and their mean is given. Such swings need the model's uniform layer, and may not be real.", "rev-vdW-DF2": 100.0, "r²SCAN+rVV10": 75.0, "optB88-vdW": 100.0, "RPBE": 0.0}, {"member": "NH3 and then H2", "note": "With shared crowding, 75 K. The precursor's own deposition leaves 0 K of rev-vdW-DF2's window if its carbon can also become graphite with no barrier. At 350 °C rev-vdW-DF2 favours solid C after Ir(acac)3, by 0.91 eV an atom. The model keeps such atoms on top, for another dose to remove, so a real film may be less pure, or that solid. The precursor's carbon has no sink in the model's main runs, so any that stays shuts the face, and limits the growth by assumption. A lack of deposition by the precursor alone, or a window's upper end, is therefore no sign that it's stable. In the other limit, if its carbon can also become graphite with no barrier, which may be too easy, the precursor alone first goes on depositing at 225 °C in rev-vdW-DF2. Only bare C atoms and chains become graphite, so any other fragments can jam the face, and delay that by over 100 K.", "rev-vdW-DF2": 125.0, "r²SCAN+rVV10": 200.0, "optB88-vdW": 100.0, "RPBE": 0.0}, {"member": "O2", "note": "With shared crowding, 0 K. The precursor's own deposition leaves 50 K of rev-vdW-DF2's window if its carbon can also become graphite with no barrier. At 275 °C rev-vdW-DF2 favours solid C after Ir(acac)3, by 0.81 eV an atom; and IrO2 after O2, by 0.44 eV an atom. The model keeps such atoms on top, for another dose to remove, so a real film may be less pure, or that solid. The precursor's carbon has no sink in the model's main runs, so any that stays shuts the face, and limits the growth by assumption. A lack of deposition by the precursor alone, or a window's upper end, is therefore no sign that it's stable. In the other limit, if its carbon can also become graphite with no barrier, which may be too easy, the precursor alone first goes on depositing at 225 °C in rev-vdW-DF2. Only bare C atoms and chains become graphite, so any other fragments can jam the face, and delay that by over 100 K. IrO2 or IrO3 leaves as fast as its vapour pressure in the model allows at 325 to 650 °C in rev-vdW-DF2; 500 to 650 °C in r²SCAN+rVV10; 325 to 650 °C in optB88-vdW. That rate is an upper bound, and the pressure can be several powers of ten off, so any etching, onset or end of growth there is unsure. Up to 400 °C the film is etched as IrO3 in only some functionals (375 to 400 °C in rev-vdW-DF2; 400 °C in optB88-vdW; 50 to 400 °C in RPBE), so that may be their error. At 50 °C that gas's vapour pressure is about 1e-21 Pa in rev-vdW-DF2, 1e-30 Pa in r²SCAN+rVV10, 1e-22 Pa in optB88-vdW and 1e2 Pa in RPBE.", "rev-vdW-DF2": 150.0, "r²SCAN+rVV10": 175.0, "optB88-vdW": 125.0, "RPBE": 0.0}, {"member": "O2 and then CH3OH", "note": "With shared crowding, 25 K. The precursor's own deposition leaves 0 K of rev-vdW-DF2's window if its carbon can also become graphite with no barrier. At 275 °C rev-vdW-DF2 favours solid C after Ir(acac)3, by 0.75 eV an atom; and IrO2 after O2, by 0.44 eV an atom; and C after CH3OH, by 0.67 eV an atom. The model keeps such atoms on top, for another dose to remove, so a real film may be less pure, or that solid. The precursor's carbon has no sink in the model's main runs, so any that stays shuts the face, and limits the growth by assumption. A lack of deposition by the precursor alone, or a window's upper end, is therefore no sign that it's stable. In the other limit, if its carbon can also become graphite with no barrier, which may be too easy, the precursor alone first goes on depositing at 225 °C in rev-vdW-DF2. Only bare C atoms and chains become graphite, so any other fragments can jam the face, and delay that by over 100 K. IrO2 or IrO3 leaves as fast as its vapour pressure in the model allows at 325 to 650 °C in rev-vdW-DF2; 500 to 650 °C in r²SCAN+rVV10; 325 to 650 °C in optB88-vdW. That rate is an upper bound, and the pressure can be several powers of ten off, so any etching, onset or end of growth there is unsure. Up to 400 °C the film is etched as IrO3 in only some functionals (350 to 400 °C in rev-vdW-DF2; 375 to 400 °C in optB88-vdW; 50 to 400 °C in RPBE), so that may be their error. At 50 °C that gas's vapour pressure is about 1e-21 Pa in rev-vdW-DF2, 1e-30 Pa in r²SCAN+rVV10, 1e-22 Pa in optB88-vdW and 1e2 Pa in RPBE.", "rev-vdW-DF2": 50.0, "r²SCAN+rVV10": 75.0, "optB88-vdW": 0.0, "RPBE": 0.0}, {"member": "O2 and then H2", "note": "With shared crowding, 125 K. The precursor's own deposition leaves 100 K of rev-vdW-DF2's window if its carbon can also become graphite with no barrier. At 250 °C rev-vdW-DF2 favours solid C after Ir(acac)3, by 0.86 eV an atom; and IrO2 after O2, by 0.46 eV an atom. The model keeps such atoms on top, for another dose to remove, so a real film may be less pure, or that solid. The precursor's carbon has no sink in the model's main runs, so any that stays shuts the face, and limits the growth by assumption. A lack of deposition by the precursor alone, or a window's upper end, is therefore no sign that it's stable. In the other limit, if its carbon can also become graphite with no barrier, which may be too easy, the precursor alone first goes on depositing at 225 °C in rev-vdW-DF2. Only bare C atoms and chains become graphite, so any other fragments can jam the face, and delay that by over 100 K. IrO2 or IrO3 leaves as fast as its vapour pressure in the model allows at 325 to 650 °C in rev-vdW-DF2; 500 to 650 °C in r²SCAN+rVV10; 325 to 650 °C in optB88-vdW. That rate is an upper bound, and the pressure can be several powers of ten off, so any etching, onset or end of growth there is unsure. Up to 400 °C the film is etched as IrO3 in only some functionals (375 to 400 °C in rev-vdW-DF2; 400 °C in optB88-vdW; 50 to 400 °C in RPBE), so that may be their error. At 50 °C that gas's vapour pressure is about 1e-21 Pa in rev-vdW-DF2, 1e-30 Pa in r²SCAN+rVV10, 1e-22 Pa in optB88-vdW and 1e2 Pa in RPBE.", "rev-vdW-DF2": 200.0, "r²SCAN+rVV10": 300.0, "optB88-vdW": 200.0, "RPBE": 0.0}, {"member": "O2 and then NH3", "note": "With shared crowding, 0 K. The precursor's own deposition leaves 75 K of rev-vdW-DF2's window if its carbon can also become graphite with no barrier. At 250 °C rev-vdW-DF2 favours solid C after Ir(acac)3, by 0.85 eV an atom; and IrO2 after O2, by 0.46 eV an atom. The model keeps such atoms on top, for another dose to remove, so a real film may be less pure, or that solid. The precursor's carbon has no sink in the model's main runs, so any that stays shuts the face, and limits the growth by assumption. A lack of deposition by the precursor alone, or a window's upper end, is therefore no sign that it's stable. In the other limit, if its carbon can also become graphite with no barrier, which may be too easy, the precursor alone first goes on depositing at 225 °C in rev-vdW-DF2. Only bare C atoms and chains become graphite, so any other fragments can jam the face, and delay that by over 100 K. IrO2 or IrO3 leaves as fast as its vapour pressure in the model allows at 325 to 650 °C in rev-vdW-DF2; 500 to 650 °C in r²SCAN+rVV10; 325 to 650 °C in optB88-vdW. That rate is an upper bound, and the pressure can be several powers of ten off, so any etching, onset or end of growth there is unsure. Up to 400 °C the film is etched as IrO3 in only some functionals (375 to 400 °C in rev-vdW-DF2; 400 °C in optB88-vdW; 50 to 400 °C in RPBE), so that may be their error. At 50 °C that gas's vapour pressure is about 1e-21 Pa in rev-vdW-DF2, 1e-30 Pa in r²SCAN+rVV10, 1e-22 Pa in optB88-vdW and 1e2 Pa in RPBE.", "rev-vdW-DF2": 175.0, "r²SCAN+rVV10": 225.0, "optB88-vdW": 150.0, "RPBE": 0.0}, {"member": "O3", "note": "With shared crowding, 0 K. The precursor's own deposition leaves 75 K of rev-vdW-DF2's window if its carbon can also become graphite with no barrier. At 275 °C rev-vdW-DF2 favours solid C after Ir(acac)3, by 0.81 eV an atom; and IrO2 after O3, by 1.02 eV an atom. The model keeps such atoms on top, for another dose to remove, so a real film may be less pure, or that solid. The precursor's carbon has no sink in the model's main runs, so any that stays shuts the face, and limits the growth by assumption. A lack of deposition by the precursor alone, or a window's upper end, is therefore no sign that it's stable. In the other limit, if its carbon can also become graphite with no barrier, which may be too easy, the precursor alone first goes on depositing at 225 °C in rev-vdW-DF2. Only bare C atoms and chains become graphite, so any other fragments can jam the face, and delay that by over 100 K. IrO2 or IrO3 leaves as fast as its vapour pressure in the model allows at 325 to 350 and 425 to 650 °C in rev-vdW-DF2; 500 to 650 °C in r²SCAN+rVV10; 325 to 650 °C in optB88-vdW. That rate is an upper bound, and the pressure can be several powers of ten off, so any etching, onset or end of growth there is unsure. Up to 400 °C the film is etched as IrO3 in only some functionals (400 °C in rev-vdW-DF2; 400 °C in optB88-vdW; 50 to 400 °C in RPBE), so that may be their error. At 50 °C that gas's vapour pressure is about 1e-21 Pa in rev-vdW-DF2, 1e-30 Pa in r²SCAN+rVV10, 1e-22 Pa in optB88-vdW and 1e2 Pa in RPBE. Near or below the simulated amounts of O*, DFT's layers rebuild the face or react, so their saturation is unsure, and a real face may go on reacting.", "rev-vdW-DF2": 225.0, "r²SCAN+rVV10": 200.0, "optB88-vdW": 175.0, "RPBE": 0.0}, {"member": "O3 and then H2", "note": "With shared crowding, 175 K. The precursor's own deposition leaves 100 K of rev-vdW-DF2's window if its carbon can also become graphite with no barrier. At 250 °C rev-vdW-DF2 favours solid C after Ir(acac)3, by 0.86 eV an atom; and IrO2 after O3, by 1.05 eV an atom. The model keeps such atoms on top, for another dose to remove, so a real film may be less pure, or that solid. The precursor's carbon has no sink in the model's main runs, so any that stays shuts the face, and limits the growth by assumption. A lack of deposition by the precursor alone, or a window's upper end, is therefore no sign that it's stable. In the other limit, if its carbon can also become graphite with no barrier, which may be too easy, the precursor alone first goes on depositing at 225 °C in rev-vdW-DF2. Only bare C atoms and chains become graphite, so any other fragments can jam the face, and delay that by over 100 K. IrO2 or IrO3 leaves as fast as its vapour pressure in the model allows at 325 to 350 and 425 to 650 °C in rev-vdW-DF2; 500 to 650 °C in r²SCAN+rVV10; 325 to 650 °C in optB88-vdW. That rate is an upper bound, and the pressure can be several powers of ten off, so any etching, onset or end of growth there is unsure. Up to 400 °C the film is etched as IrO3 in only some functionals (400 °C in rev-vdW-DF2; 400 °C in optB88-vdW; 50 to 400 °C in RPBE), so that may be their error. At 50 °C that gas's vapour pressure is about 1e-21 Pa in rev-vdW-DF2, 1e-30 Pa in r²SCAN+rVV10, 1e-22 Pa in optB88-vdW and 1e2 Pa in RPBE.", "rev-vdW-DF2": 225.0, "r²SCAN+rVV10": 300.0, "optB88-vdW": 200.0, "RPBE": 0.0}, {"member": "Si2H6", "note": "The precursor's carbon has no sink in the model's main runs, so any that stays shuts the face, and limits the growth by assumption. A lack of deposition by the precursor alone, or a window's upper end, is therefore no sign that it's stable. In the other limit, if its carbon can also become graphite with no barrier, which may be too easy, the precursor alone first goes on depositing at 225 °C in rev-vdW-DF2. Only bare C atoms and chains become graphite, so any other fragments can jam the face, and delay that by over 100 K.", "rev-vdW-DF2": 0.0, "r²SCAN+rVV10": 0.0, "optB88-vdW": 0.0, "RPBE": 0.0}, {"member": "SiH(CH3)3", "note": "The precursor's carbon has no sink in the model's main runs, so any that stays shuts the face, and limits the growth by assumption. A lack of deposition by the precursor alone, or a window's upper end, is therefore no sign that it's stable. In the other limit, if its carbon can also become graphite with no barrier, which may be too easy, the precursor alone first goes on depositing at 225 °C in rev-vdW-DF2. Only bare C atoms and chains become graphite, so any other fragments can jam the face, and delay that by over 100 K.", "rev-vdW-DF2": 0.0, "r²SCAN+rVV10": 0.0, "optB88-vdW": 0.0, "RPBE": 0.0}, {"member": "SiH4", "note": "The precursor's carbon has no sink in the model's main runs, so any that stays shuts the face, and limits the growth by assumption. A lack of deposition by the precursor alone, or a window's upper end, is therefore no sign that it's stable. In the other limit, if its carbon can also become graphite with no barrier, which may be too easy, the precursor alone first goes on depositing at 225 °C in rev-vdW-DF2. Only bare C atoms and chains become graphite, so any other fragments can jam the face, and delay that by over 100 K.", "rev-vdW-DF2": 0.0, "r²SCAN+rVV10": 0.0, "optB88-vdW": 0.0, "RPBE": 0.0}, {"member": "Zn(C2H5)2", "note": "The precursor's carbon has no sink in the model's main runs, so any that stays shuts the face, and limits the growth by assumption. A lack of deposition by the precursor alone, or a window's upper end, is therefore no sign that it's stable. In the other limit, if its carbon can also become graphite with no barrier, which may be too easy, the precursor alone first goes on depositing at 225 °C in rev-vdW-DF2. Only bare C atoms and chains become graphite, so any other fragments can jam the face, and delay that by over 100 K. Zn leaves as fast as its vapour pressure in the model allows at 200 to 650 °C in r²SCAN+rVV10. That rate is an upper bound, and the pressure can be several powers of ten off, so any etching, onset or end of growth there is unsure.", "rev-vdW-DF2": 0.0, "r²SCAN+rVV10": 0.0, "optB88-vdW": 0.0, "RPBE": 0.0}, {"member": "chd", "note": "The precursor's carbon has no sink in the model's main runs, so any that stays shuts the face, and limits the growth by assumption. A lack of deposition by the precursor alone, or a window's upper end, is therefore no sign that it's stable. In the other limit, if its carbon can also become graphite with no barrier, which may be too easy, the precursor alone first goes on depositing at 225 °C in rev-vdW-DF2. Only bare C atoms and chains become graphite, so any other fragments can jam the face, and delay that by over 100 K.", "rev-vdW-DF2": 0.0, "r²SCAN+rVV10": 0.0, "optB88-vdW": 0.0, "RPBE": 0.0}], "agreement": {"margin": 25.0, "all methods but RPBE": {"on_each_member's_sign": {"agree": 11, "disagree": 0, "too_close_to_tell": 18}, "on_each_pair's_order": {"agree": 188, "disagree": 20, "too_close_to_tell": 198}}, "all methods": {"on_each_member's_sign": {"agree": 0, "disagree": 0, "too_close_to_tell": 29}, "on_each_pair's_order": {"agree": 0, "disagree": 20, "too_close_to_tell": 386}}, "r²SCAN+rVV10 against rev-vdW-DF2": {"on_each_member's_sign": {"agree": 12, "disagree": 0, "too_close_to_tell": 17}, "on_each_pair's_order": {"agree": 209, "disagree": 18, "too_close_to_tell": 179}, "mean_difference": 29.3, "mean_absolute_difference_as_percent_of_the_mean_size": 62.3, "mean_absolute_difference_in_changes_between_members_as_percent_of_their_mean_size": 76.9}, "optB88-vdW against rev-vdW-DF2": {"on_each_member's_sign": {"agree": 12, "disagree": 0, "too_close_to_tell": 17}, "on_each_pair's_order": {"agree": 236, "disagree": 0, "too_close_to_tell": 170}, "mean_difference": -6.9, "mean_absolute_difference_as_percent_of_the_mean_size": 15.6, "mean_absolute_difference_in_changes_between_members_as_percent_of_their_mean_size": 19.2}, "RPBE against rev-vdW-DF2": {"on_each_member's_sign": {"agree": 0, "disagree": 0, "too_close_to_tell": 29}, "on_each_pair's_order": {"agree": 0, "disagree": 0, "too_close_to_tell": 406}, "mean_difference": -66.4, "mean_absolute_difference_as_percent_of_the_mean_size": 100.0, "mean_absolute_difference_in_changes_between_members_as_percent_of_their_mean_size": 100.0}}}]}